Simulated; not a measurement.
{"property": "local vibrational modes of a defect", "host": "wurtzite AlN", "formula": "AlN", "defect": "Be on a site of Al paired with an interstitial H", "symbol": "Be_Al–H_i", "charge": "0", "space_group_of_the_host": "P6_3mc", "series": ["Local modes of an interstitial H paired with another defect, in wurtzite AlN", "Local modes of Be_Al–H_i in wurtzite AlN, by charge", "Local modes of Be_Al–H_i(0) across hosts"], "method": "Every value is calculated by DFT, and not measured, in the plane-wave PAW program VASP 6.6.1, and is in the meta-GGA r²SCAN unless it's under another method's name. The cell has 72 sites, on the lattice of r²SCAN in our DFT code, with one mean-value k-point, a cutoff of 500 eV and the PAW files Al, Be, H_GW and N_GW_new. Each run began with a rough one in PBEsol. The form and spin that it starts from were the lowest at this charge in HSE06, in a search of many sites, shapes and spins in our DFT code, on an earlier build, in which this charge is stable for some Fermi levels. That leaves out states whose carrier spreads into the host's bands. Such a search misses a lower form in about 4% of cases. r²SCAN relaxed that start, and moved each light atom (H#1 and Be#2) by ±0.02 Å along three axes. The other force constants began as the perfect supercell's in r²SCAN, with guessed springs for new bonds. Those that a local mode needs were then calculated, by further moves along it, until at least 95% of it lay along calculated moves. That analysis is by our own code. To compare methods, the screened hybrid HSE06 and the GGAs PBEsol and RPBE were each set to relax the defect in that cell, and to move it there along the highest of those modes, up to three (only the highest of a degenerate set), allowing for a small change in their shape. All keep that one lattice. Each method's own would change its values. A stretch's anharmonic levels solve Schrödinger's equation on r²SCAN's curve along that mode alone. That leaves out its coupling to bends, rotation and the neighbours' own motion, which matters most for H between two atoms or in a strong hydrogen bond. There is no dispersion term, spin–orbit coupling, temperature or zero-point expansion of the lattice.", "lab_check": "For modes of H, r²SCAN passed a check against 43 measured lines, mostly stretches, in Si, Ge, III–V and II–VI compounds and oxides. Taking the anharmonic fundamental where one is given, it was 3.3% off on average and 12% at worst, and its changes between defects in one host were 15% off, with the right sign in all 61 that were over 3%. Ten of those stretches have only a harmonic value, which was 5% too high on average. With the same anharmonic shifts, HSE06 was about 4% off (mostly too high), PBEsol 6% (mostly too low) and RPBE 3%. For modes of heavier atoms, r²SCAN passed a check against 45 measured lines in semiconductors, with none in an oxide. It found no mode for one. Its harmonic values of the rest were 2.0% off on average and 9% at worst, and its changes between defects in one host were 8% off, with the right sign in 269 of the 270 that were over 3%. HSE06 was about 2% off, and PBEsol and RPBE 3 to 4% too low. Over both H and heavier atoms, 45 isotope shifts were 4.6% off. Most of the measured lines were read in abstracts, reviews and tables, and no mode in a gap of the host's bands was among them.", "known_error": "In 95 defects in oxides, nitrides and other crystals with wide gaps, a cell of about twice this size changed local modes by 0.5% on average and 2.6% at most, but for one that relaxed otherwise. A 2×2×2 k-mesh changed those of about 120 defects by 0.2% on average and 3% at most. Harder PAW files at 950 eV changed 115 defects' modes by 0.5% on average and 7% at most. Moving every atom changed three defects' by at most 0.2%. A mode near a band's edge can count as local in one cell and not in another, and one can be missed if it's weakly localised, above all in a gap, or if it lies mostly on a displaced neighbour. Under 1,000 cm⁻¹ HSE06's values, which come from its forces, are now and then rough. ", "definitions": "A local mode here lies outside the perfect crystal's phonon bands (over 1% above their top, or in a gap and 2.5% clear of them), and has at least 30% of its kinetic energy on the light atoms and their neighbours. The defect's other atoms may have modes of their own, which are given apart, and only where they were calculated and lie over 2% above the bands. The point group is that of the atoms within about 3 Å of the defect, to 0.05 Å. Modes that it makes degenerate are given as one, at their mean, since the cell's shape and its k-points can split them, and can lower the point group too. Wavenumbers are harmonic unless they're called anharmonic, and are for each element's commonest isotope. Whether a mode shows in infrared absorption or Raman scattering isn't calculated. A light atom's force constants and own wavenumbers are with every other atom held, along its three principal axes, and aren't lines of a spectrum. Its quartiles are those of the wavenumbers among which its kinetic energy along that axis is shared once all atoms move. Inside the host's bands these are rough, since they rest mostly on the perfect crystal's force constants, and are no sharp lines. A small v is a vacancy.", "structure_in_r²SCAN": {"shape": "One H lies between the sites, with 1 N at 1.01 Å. One Be lies 0.67 Å from a 4-fold site of Al, with 3 N at 1.72 Å, 1 H at 1.80 Å and 3 Al at 2.59 Å. Those two atoms are 1.80 Å apart.", "point_group": "C3v", "atoms_Å": {"H#1": "0.000 0.000 0.000", "Be#2": "0.000 -0.005 -1.798", "N#3": "0.001 -0.004 1.013", "N#4": "1.489 -0.866 -1.750", "N#5": "-0.001 1.715 -1.750", "N#6": "-1.490 -0.867 -1.749", "Al#7": "1.575 -0.915 -3.639", "Al#8": "-1.577 -0.915 -3.638", "Al#9": "-0.001 1.815 -3.639"}, "largest_force_left_eV/Å": 0.007}, "electrons_in_r²SCAN": {"net_spin_μB": 0, "least_gap_within_one_spin_at_the_k_point_eV": 5.92, "energies_of_other_net_spins_above_it_unrelaxed_eV": {"2 μB": 5.89}}, "top_of_the_host's_phonon_bands_in_r²SCAN": "898 cm⁻¹, from the force constants of a perfect cell of 160 sites. Those lack the long-range field of the longest longitudinal optical waves, which may lie higher, or in a gap. Without that field a gap among the optical bands can also close, and a mode in it then isn't listed.", "local_modes": [{"r²SCAN_wavenumber_cm⁻¹": 3535, "degeneracy": 1, "lies": "294% above the host's phonon bands", "motion": "It mainly stretches N#3–H#1.", "shares_of_its_kinetic_energy": {"H#1": 0.94, "N#3": 0.06}, "moves_for_a_longest_of_1": {"H#1": "0.00 0.00 -1.00", "N#3": "0.00 0.00 0.07"}, "changes_of_bonds_with_those_moves": {"H#1–N#3": 1.07, "H#1–Be#2": -1.0}, "direction_of_H#1's_move": "0° from the c axis", "isotopes_in_r²SCAN": [{"change": "D in place of H at H#1", "wavenumber_cm⁻¹": 2572, "shift_cm⁻¹": -963.7, "ratio_of_H's_to_D's": 1.375}, {"change": "¹⁵N in place of ¹⁴N at N#3", "wavenumber_cm⁻¹": 3529, "shift_cm⁻¹": -6.6}], "anharmonic_in_r²SCAN": {"fundamental_cm⁻¹": 3411, "change_from_the_harmonic_%": -3.5, "first_overtone_cm⁻¹": 6704, "fundamental_with_D_cm⁻¹": 2506, "ratio_of_H's_to_D's": 1.361, "change_in_N#3–H#1_in_Å_and_energy_in_eV": ["-0.256 2.617", "-0.128 0.470", "0.000 0.000", "0.128 0.275", "0.256 0.877", "0.384 1.616"]}, "by_method_cm⁻¹": {"r²SCAN": 3535, "HSE06": 3582, "PBEsol": 3389, "RPBE": 3457}, "methods'_range_as_%_of_their_mean": 5.5}], "light_atoms_in_r²SCAN": [{"atom": "H#1", "neighbours_Å": {"N#3": 1.013}, "nearest_N_O_or_F_that_it_faces": "N#5, at 2.45 Å from it and 3.25 Å from N#3, with an angle of 136° at the H", "principal_axes": [{"axis": "0.00 0.00 1.00", "force_constant_eV/Å²": 43.8, "own_wavenumber_cm⁻¹": 3436, "quartiles_cm⁻¹": [3540, 3540, 3540]}, {"axis": "-0.50 0.87 0.00", "force_constant_eV/Å²": 1.47, "own_wavenumber_cm⁻¹": 629, "quartiles_cm⁻¹": [540, 630, 740]}, {"axis": "0.87 0.50 0.00", "force_constant_eV/Å²": 1.46, "own_wavenumber_cm⁻¹": 628, "quartiles_cm⁻¹": [540, 640, 750]}], "harmonic_zero_point_energy_saved_by_D_meV": 82}, {"atom": "Be#2", "neighbours_Å": {"N#4": 1.721, "N#5": 1.721, "N#6": 1.722, "H#1": 1.798, "Al#7": 2.587, "Al#8": 2.588, "Al#9": 2.589}, "principal_axes": [{"axis": "-0.75 0.66 0.00", "force_constant_eV/Å²": 13.5, "own_wavenumber_cm⁻¹": 639, "quartiles_cm⁻¹": [460, 640, 720]}, {"axis": "0.66 0.75 0.00", "force_constant_eV/Å²": 13.5, "own_wavenumber_cm⁻¹": 637, "quartiles_cm⁻¹": [470, 630, 720]}, {"axis": "0.00 0.00 1.00", "force_constant_eV/Å²": 8.84, "own_wavenumber_cm⁻¹": 516, "quartiles_cm⁻¹": [390, 480, 580]}]}], "bonds_by_method_Å": {"H#1–N#3": {"r²SCAN": 1.013, "HSE06": 1.012, "PBEsol": 1.028, "RPBE": 1.02}, "H#1···N#5": {"r²SCAN": 2.45, "HSE06": 2.45, "PBEsol": 2.424, "RPBE": 2.424}, "mean from Be#2 to N#4, N#5 and N#6": {"r²SCAN": 1.721, "HSE06": 1.719, "PBEsol": 1.715, "RPBE": 1.714}}, "host_crystal": {"primitive_cell_Å": ["3.1071 0.0000 0.0000", "-1.5536 2.6908 0.0000", "0.0000 0.0000 4.9789"], "supercell_matrices": {"72 sites": [[-3, -1, -1], [3, 1, -1], [0, -3, 1]]}}, "run_times": ["r²SCAN relaxation, force constants and local modes, in VASP, in the small cell (73 atoms): 2,947 s on 16 vCPUs (Intel Xeon).", "HSE06 relaxation and displacements, in VASP, in the small cell (73 atoms): 418 s on 16 vCPUs (Intel Xeon).", "PBEsol relaxation and displacements, in VASP, in the small cell (73 atoms): 122 s on 16 vCPUs (Intel Xeon).", "RPBE relaxation and displacements, in VASP, in the small cell (73 atoms): 127 s on 16 vCPUs (AMD EPYC).", "r²SCAN single point at another spin, in VASP, in the small cell (73 atoms): 97 s on 16 vCPUs (AMD EPYC)."]}